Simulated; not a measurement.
{"formula": "GeB2O3F2", "space_group": "P31m", "property": "Bader charges", "method": {"name": "r²SCAN+rVV10, with Bader's analysis of the density", "program": "our DFT code", "known_error": "In our tests on over 100 crystals, our DFT code's and VASP's mean charges of an element differed by 0.01 e in the median, and by about 0.3 e at most, in perchlorates, where our DFT code's match a calculation with all the electrons."}, "notes": ["A Bader charge is not an oxidation state: in a salt it's usually smaller, and in an alloy it also counts how the atoms share the space.", "Our own script averages the atoms' charges, and gives any maximum of the density on a bond between two like atoms of a non-metal or metalloid to those atoms.", "The remaining notes are on the crystal's structure and ground state.", "The gap in r²SCAN+rVV10 is typically 20 to 30% too narrow, by our tests."], "structure": {"cell": {"a": 4.413, "c": 4.558}, "sites": [["Ge", "1a", 0, 0, 0], ["B", "2b", "1/3", "2/3", 0.3755], ["O", "3c", 0.3746, 0, 0.2661], ["F", "2b", "1/3", "2/3", 0.6815]], "relaxed_in": "r²SCAN+rVV10", "starting_structure": "a guess, made by putting other elements into another crystal's structure, and relaxing or resizing it with learned potentials"}, "values": {"mean_charges_e": {"Ge": 1.48, "B": 2.46, "O": -1.56, "F": -0.86}, "mean_basin_volumes_Å3": {"Ge": 15.7, "B": 1.1, "O": 11.8, "F": 11.8}}, "ground_state": {"method": "r²SCAN+rVV10", "program": "our DFT code", "energy_above_hull_meV_per_atom": 0, "magnetic_order": "none"}, "run_times": {"this_property": ["Our DFT code, r²SCAN+rVV10 single point with Bader charges (8 atoms, 648 k-points): 17 s on 4 vCPUs (AMD EPYC)."]}}